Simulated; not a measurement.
{"formula": "BaReF8", "space_group": "P4/nmm", "property": "orbital make-up of the electronic states", "method": {"name": "r²SCAN, with Löwdin's projections of the states", "program": "our DFT code", "known_error": "In our tests on 61 crystals, our DFT code and VASP agreed within 0.05 eV on a centre and 1 point on a share nine times in ten, but another choice of orbitals often changes a share by 10 to 60% of itself, and typically moves a centre by 0.1 eV, or by 0.3 for an early metal's d and 0.7 for a metal's p."}, "notes": ["Our DFT code projects the states on free atoms' orbitals, made orthogonal by Löwdin's method, and our own script averages over energy, so counts and shares are approximate.", "A shell's centre is the mean energy of the middle 80% of its filled states, over all its element's atoms, and its marks are the means around their 10% and 90% points. Its count includes its share of the bonds, so a formally empty shell has one too.", "What a shell has below the lowest energy that is counted, as in the 2s bands of N, O and F, is left out, so its count can be short.", "Energies are from the valence-band top, and states are counted down to −12 eV, or −17 for Ba 5p. A shell may have gaps between its marks, so its centre is a mean and needn't be a level. Weight in a distant band can pull a mark far out, and the centre too.", "The shares of the highest filled and the lowest empty state are means over any states that are degenerate with them. Those within 0.3 eV can differ, since a flatter band nearby can outweigh that state.", "The rest of the states lies in shells that aren't named, such as most elements' outer s, or in no orbital, as between the atoms. Most metals' empty p shells aren't projected on, so their neighbours' counts and shares take in part of that weight.", "The empty d shell of Ba is projected on for the shares, and not for the counts.", "The d shell of Ba is wide enough to take in part of the neighbours' states, so its weight in the filled states can be too high.", "These states are calculated without spin–orbit coupling, which would split Ba 5p and Re 5d.", "The remaining notes are on the crystal's structure and ground state.", "The magnetic orders were compared without spin–orbit coupling, which is strong on Re, and can change which is lowest.", "r²SCAN can choose the wrong magnetic order, or give one to a crystal that really has none."], "caution": "The crystal's structure or ground state is in some doubt; see the notes after the results.", "values": {"filled_shells": {"Ba 5p": {"electrons_per_atom": 6.0, "centre_eV": -10.87, "lower_mark_eV": -11.0, "upper_mark_eV": -9.8}, "Re 5d": {"electrons_per_atom": 3.6, "centre_eV": -6.17, "lower_mark_eV": -7.2, "upper_mark_eV": -0.3}, "F 2p": {"electrons_per_atom": 5.5, "centre_eV": -4.11, "lower_mark_eV": -6.9, "upper_mark_eV": -2.4}}, "shares_within_0.3_eV_of_the_valence_band_top_percent": {"Re 5d": 59, "F 2p": 37, "Ba 5d": 1, "the rest": 3}, "shares_within_0.3_eV_of_the_conduction_band_bottom_percent": {"Re 5d": 72, "F 2p": 24, "Ba 5d": 1, "the rest": 2}, "shares_of_the_highest_filled_state_percent": {"Re 5d": 59, "F 2p": 37, "Ba 5d": 1, "the rest": 2}, "shares_of_the_lowest_empty_state_percent": {"Re 5d": 71, "F 2p": 24, "Ba 5d": 2, "the rest": 3}}, "structure": {"origin_choice": 2, "cell": {"a": 7.249, "c": 4.915}, "sites": [["Ba", "2a", 0.75, 0.25, 0], ["Re", "2c", 0.25, 0.25, 0.397], ["F", "8i", 0.25, 0.0219, 0.5968], ["F", "8j", 0.0911, 0.0911, 0.1796]], "relaxed_in": "r²SCAN", "starting_structure": "a guess, made by putting other elements into another crystal's structure, and relaxing or resizing it with learned potentials"}, "ground_state": {"method": "r²SCAN", "program": "our DFT code", "energy_above_hull_meV_per_atom": 0, "magnetic_order": "antiferromagnetic"}, "notes_on_the_results": {"notes": ["The highest energy at which Ba 5p holds most of the states is −10.70 eV, and the next band begins 3.30 eV above that.", "The remaining notes are on the crystal's structure and ground state.", "Without a U, the gap in r²SCAN of a compound with moments on an open d shell can be several times too narrow."]}, "run_times": {"this_property": ["Our DFT code, r²SCAN single point with density of states, 2 runs (40 atoms, 48 k-points, 384-point k-mesh for the density of states, spin-polarised): 84 s to 1.9 min each on 16 vCPUs (Intel Xeon).", "Of these, the runs added for the analysis of the shells (methods run: r²SCAN) used 22 vCPU-minutes.", "Of these, the runs added for the analysis of the band edges (methods run: r²SCAN) used 30 vCPU-minutes.", "A calculation may also rest on runs that weren't added for it."]}}